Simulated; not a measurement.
{"formula": "Ra(BF4)2", "space_group": "C2/m", "property": "effective masses", "method": {"name": "r²SCAN without spin–orbit coupling or phonons, as the bare bands' conductivity masses, averaged over each edge's carriers at 300 K", "program": "The DFT code and BoltzTraP2 26.3.1"}, "notes": ["A carrier's mass is the harmonic mean over directions.", "The distance to the next band is the least at one k-point, among the states within 0.1 eV of the edge.", "Values are capped at 50 mₑ. A heavier mass is only rough, and the interpolation's noise can make it far too light.", "Coordinates of k are in the reciprocal axes of the conventional cell.", "The remaining notes are on the crystal's structure and ground state.", "Nearly all the compounds of Ra from which the hull is built are copies of like elements' compounds, so a missing competing phase is likelier than usual.", "The gap of a halide in r²SCAN is typically 25 to 35% too narrow, by our tests."], "caution": "Some of these results are doubtful; see the notes after them.", "values": {"electron_mass_mₑ": 0.58, "electron_masses_by_direction_mₑ": {"at 7° from c": 0.47, "along b": 0.64, "at 7° from the normal to the bc plane": 0.69}, "electron_density_of_states_mass_mₑ": 0.58, "effective_density_of_conduction_states_at_300_K_per_cm3": 1.1e+19, "conduction_bottom_at": "Γ", "distance_to_the_next_conduction_band_eV": 1.07, "hole_mass_mₑ": 17, "hole_masses_by_direction_mₑ": {"along b": 9.8, "at 4° from a": 16, "at 4° from the normal to the ab plane": "over 50"}, "hole_density_of_states_mass_mₑ": 17, "effective_density_of_valence_states_at_300_K_per_cm3": 1.8e+21, "valence_top_at": "zone-boundary point k = (0, 0, 0.5)", "distance_to_the_next_valence_band_eV": 0.03}, "structure": {"cell": {"a": 12.761, "b": 5.112, "c": 4.805, "beta": 111.36}, "sites": [["Ra", "2a", 0, 0, 0], ["B", "4i", 0.3484, 0, 0.2822], ["F", "4i", 0.2321, 0, 0.1483], ["F", "4i", 0.3975, 0, 0.0603], ["F", "8j", 0.1144, 0.2748, 0.5436]], "relaxed_in": "r²SCAN", "starting_structure": "a guess, made by putting other elements into another crystal's structure, with its cell estimated from like compounds, by learned potentials and a fit to DFT's volumes"}, "ground_state": {"method": "r²SCAN", "program": "dft", "energy_above_hull_meV_per_atom": 0, "magnetic_order": "none"}, "notes_on_the_results": {"notes": ["Holes, whose edge lies at the zone-boundary point k = (0, 0, 0.5): 9.84 mₑ along b, 15.7 at 4° from a and 83 at 4° from the normal to the ab plane, with a harmonic mean of 16.9. Their density-of-states mass, with all bands and valleys, is 17.3 mₑ. At the edge's own wavevector, the next band lies 0.18 eV lower. Among the states within 0.1 eV of the edge, that vertical distance falls to about 0.03 eV."], "on_the_method": {"known_error": "We have no test on bands as narrow as its holes', whose masses depend strongly on the functional, and whose real carriers often hop as small polarons, while in our tests the electrons' masses of 12 semiconductors were 8% off HSE06's."}}, "run_times": {"this_property": ["r²SCAN single point with band energies, 2 runs (11 atoms, 60 k-points): 10 s (bands at 1 k-point) and 26 s (bands at 95 k-points) on 4 vCPUs (Intel Xeon).", "r²SCAN single point with band energies, 4 runs (11 atoms, 60 k-points): from 7 s (bands at 320 k-points) to 19 s (bands at 299 k-points) on 16 vCPUs, summing to 49 s.", "BoltzTraP2, band interpolation and Boltzmann transport (11 atoms, 7 bands, 507 irreducible k-points): 7 s on 4 vCPUs (Intel Xeon).", "Together these used 16 vCPU-minutes."]}}